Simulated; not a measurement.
{"series": "Selective deposition: Co(iPr-amd)₂ [bis(N,N'-diisopropylacetamidinato)cobalt] on a layer of SiMe₃(NMe₂) [(dimethylamino)trimethylsilane] on each surface", "what_changes": "the surface", "about": "These values are gathered from the members' own records, and the series may have further members that aren't given here. A pair of members is compared in the methods that have both. The methods disagree on it if two put it in opposite orders, each by more than any stated margin, and it's otherwise too close to tell if one is within that margin. Signs are counted likewise. A percentage is null where the mean size is within the margin. Agreement between methods doesn't show that they're right.", "quantities": [{"quantity": "the whole precursor's adsorption energy on the full layer, in eV", "methods_and_checks": ["Plane-wave PAW DFT on slabs in the DFT code. Learned potentials proposed the structures, r²SCAN+rVV10 converged them, and any other method is a single point on those. Energies have no zero-point terms. Each member has the fastest of its searched reactions, by transition-state theory at 250 °C and 10 Pa, so the sort can change along the series. A product can fall back until its by-product leaves, or until a further step uses it up, which is assumed to take a second. An H atom that splits off an arriving molecule on a metal is assumed not to return. The layer is one packing in a small periodic cell, on an ideal slab, and a missing molecule repeats in every cell. A real layer has a range of gaps, and boundaries and dirt, and can spread aside to make room. A co-reactant can also change it, as by hydrolysing a silane's remaining ligands. So these numbers don't say whether a real film grows. No barrier in a layer has been checked against a measurement. Forty cases on layers were searched again, from another seed and with twice the effort. In r²SCAN+rVV10, 76 bound states moved by 0.06 eV on average (5% of the binding), and three were lower by 0.2 to 0.9 eV. 126 reactions' tops moved by 0.15 eV (13% of their mean distance from the gas's level): 12 were lower by 0.2 to 1.3 eV, and 14 higher by 0.2 to 1.0. So the fastest rate at 250 °C moved over a hundredfold on 17 of 75 faces. Both searches share their potentials and their rules for sites, and can miss the same path. These are calculated steps on ideal slabs, and no forecast of whether or where a film grows, even where the methods agree. A rule that we built on such steps called 22 of 50 published cases of selective deposition rightly (44%), where always saying “no selectivity” gets 25."], "members": [{"member": "amorphous SiO₂ with 4.1 OH per nm²", "r²SCAN+rVV10": -0.8, "rev-vdW-DF2": -0.72, "optB88-vdW": -1.17, "HSE06-D3(BJ)": -0.86, "ωB97M-V": -0.96}, {"member": "bare Ru(0001)", "r²SCAN+rVV10": -0.79, "rev-vdW-DF2": -0.68, "optB88-vdW": -1.01}, {"member": "methylated amorphous SiO₂ (a model of SiOCH), with 2.8 Si–CH₃ and 1.4 OH per nm²", "r²SCAN+rVV10": -0.83, "rev-vdW-DF2": -0.74, "optB88-vdW": -1.22, "HSE06-D3(BJ)": -0.95, "ωB97M-V": -0.99}], "agreement": {"margin": 0.1, "all methods": {"on_each_member's_sign": {"agree": 3, "disagree": 0}, "on_each_pair's_order": {"agree": 0, "disagree": 0, "too_close_to_tell": 3}}, "rev-vdW-DF2 against r²SCAN+rVV10": {"on_each_member's_sign": {"agree": 3, "disagree": 0}, "on_each_pair's_order": {"agree": 0, "disagree": 0, "too_close_to_tell": 3}, "mean_difference": 0.0933, "mean_absolute_difference_as_percent_of_the_mean_size": 11.6, "mean_absolute_difference_in_changes_between_members_as_percent_of_their_mean_size": null}, "optB88-vdW against r²SCAN+rVV10": {"on_each_member's_sign": {"agree": 3, "disagree": 0}, "on_each_pair's_order": {"agree": 0, "disagree": 0, "too_close_to_tell": 3}, "mean_difference": -0.327, "mean_absolute_difference_as_percent_of_the_mean_size": 40.5, "mean_absolute_difference_in_changes_between_members_as_percent_of_their_mean_size": null}, "HSE06-D3(BJ) against r²SCAN+rVV10": {"on_each_member's_sign": {"agree": 2, "disagree": 0}, "on_each_pair's_order": {"agree": 0, "disagree": 0, "too_close_to_tell": 1}, "mean_difference": -0.09, "mean_absolute_difference_as_percent_of_the_mean_size": 11.0, "mean_absolute_difference_in_changes_between_members_as_percent_of_their_mean_size": null}, "ωB97M-V against r²SCAN+rVV10": {"on_each_member's_sign": {"agree": 2, "disagree": 0}, "on_each_pair's_order": {"agree": 0, "disagree": 0, "too_close_to_tell": 1}, "mean_difference": -0.16, "mean_absolute_difference_as_percent_of_the_mean_size": 19.6, "mean_absolute_difference_in_changes_between_members_as_percent_of_their_mean_size": null}}}, {"quantity": "the energy of the fastest reaction's top on the full layer, from the reactants, in eV", "methods_and_checks": ["Plane-wave PAW DFT on slabs in the DFT code. Learned potentials proposed the structures, r²SCAN+rVV10 converged them, and any other method is a single point on those. Energies have no zero-point terms. Each member has the fastest of its searched reactions, by transition-state theory at 250 °C and 10 Pa, so the sort can change along the series. A product can fall back until its by-product leaves, or until a further step uses it up, which is assumed to take a second. An H atom that splits off an arriving molecule on a metal is assumed not to return. The layer is one packing in a small periodic cell, on an ideal slab, and a missing molecule repeats in every cell. A real layer has a range of gaps, and boundaries and dirt, and can spread aside to make room. A co-reactant can also change it, as by hydrolysing a silane's remaining ligands. So these numbers don't say whether a real film grows. No barrier in a layer has been checked against a measurement. Forty cases on layers were searched again, from another seed and with twice the effort. In r²SCAN+rVV10, 76 bound states moved by 0.06 eV on average (5% of the binding), and three were lower by 0.2 to 0.9 eV. 126 reactions' tops moved by 0.15 eV (13% of their mean distance from the gas's level): 12 were lower by 0.2 to 1.3 eV, and 14 higher by 0.2 to 1.0. So the fastest rate at 250 °C moved over a hundredfold on 17 of 75 faces. Both searches share their potentials and their rules for sites, and can miss the same path. These are calculated steps on ideal slabs, and no forecast of whether or where a film grows, even where the methods agree. A rule that we built on such steps called 22 of 50 published cases of selective deposition rightly (44%), where always saying “no selectivity” gets 25."], "members": [{"member": "amorphous SiO₂ with 4.1 OH per nm²", "note": "O–H* + Co(iPr-amd)₂ → O–Co(iPr-amd)* + HiPr-amd. Its top is a constrained structure, and no saddle. The path was still rising at its top, so the true one may be higher, unless that rise was only the springs' strain.", "r²SCAN+rVV10": 1.68, "rev-vdW-DF2": 2.09, "optB88-vdW": 1.41, "HSE06-D3(BJ)": 1.78, "ωB97M-V": 1.21}, {"member": "bare Ru(0001)", "note": "Co(iPr-amd)₂ → C₁₆H₃₃CoN₄* + H*, by C–H scission. Somewhere on its path inhibitors have moved across the face, with no barrier calculated for that.", "r²SCAN+rVV10": 0.21, "rev-vdW-DF2": 0.47, "optB88-vdW": 0.01}, {"member": "methylated amorphous SiO₂ (a model of SiOCH), with 2.8 Si–CH₃ and 1.4 OH per nm²", "note": "O–H* + Co(iPr-amd)₂ → O–Co(iPr-amd)* + HiPr-amd. Its top is a constrained structure, and no saddle.", "r²SCAN+rVV10": -0.44, "rev-vdW-DF2": -0.21, "optB88-vdW": -0.8, "HSE06-D3(BJ)": -0.49, "ωB97M-V": -0.59}], "agreement": {"margin": 0.1, "all methods": {"on_each_member's_sign": {"agree": 2, "disagree": 0, "too_close_to_tell": 1}, "on_each_pair's_order": {"agree": 3, "disagree": 0}}, "rev-vdW-DF2 against r²SCAN+rVV10": {"on_each_member's_sign": {"agree": 3, "disagree": 0}, "on_each_pair's_order": {"agree": 3, "disagree": 0}, "mean_difference": 0.3, "mean_absolute_difference_as_percent_of_the_mean_size": 38.6, "mean_absolute_difference_in_changes_between_members_as_percent_of_their_mean_size": 8.5}, "optB88-vdW against r²SCAN+rVV10": {"on_each_member's_sign": {"agree": 2, "disagree": 0, "too_close_to_tell": 1}, "on_each_pair's_order": {"agree": 3, "disagree": 0}, "mean_difference": -0.277, "mean_absolute_difference_as_percent_of_the_mean_size": 35.6, "mean_absolute_difference_in_changes_between_members_as_percent_of_their_mean_size": 7.5}, "HSE06-D3(BJ) against r²SCAN+rVV10": {"on_each_member's_sign": {"agree": 2, "disagree": 0}, "on_each_pair's_order": {"agree": 1, "disagree": 0}, "mean_difference": 0.025, "mean_absolute_difference_as_percent_of_the_mean_size": 7.1, "mean_absolute_difference_in_changes_between_members_as_percent_of_their_mean_size": 7.1}, "ωB97M-V against r²SCAN+rVV10": {"on_each_member's_sign": {"agree": 2, "disagree": 0}, "on_each_pair's_order": {"agree": 1, "disagree": 0}, "mean_difference": -0.31, "mean_absolute_difference_as_percent_of_the_mean_size": 29.2, "mean_absolute_difference_in_changes_between_members_as_percent_of_their_mean_size": 15.1}}}, {"quantity": "the whole precursor's adsorption energy on the layer with one molecule missing, in eV", "methods_and_checks": ["Plane-wave PAW DFT on slabs in the DFT code. Learned potentials proposed the structures, r²SCAN+rVV10 converged them, and any other method is a single point on those. Energies have no zero-point terms. Each member has the fastest of its searched reactions, by transition-state theory at 250 °C and 10 Pa, so the sort can change along the series. A product can fall back until its by-product leaves, or until a further step uses it up, which is assumed to take a second. An H atom that splits off an arriving molecule on a metal is assumed not to return. The layer is one packing in a small periodic cell, on an ideal slab, and a missing molecule repeats in every cell. A real layer has a range of gaps, and boundaries and dirt, and can spread aside to make room. A co-reactant can also change it, as by hydrolysing a silane's remaining ligands. So these numbers don't say whether a real film grows. No barrier in a layer has been checked against a measurement. Forty cases on layers were searched again, from another seed and with twice the effort. In r²SCAN+rVV10, 76 bound states moved by 0.06 eV on average (5% of the binding), and three were lower by 0.2 to 0.9 eV. 126 reactions' tops moved by 0.15 eV (13% of their mean distance from the gas's level): 12 were lower by 0.2 to 1.3 eV, and 14 higher by 0.2 to 1.0. So the fastest rate at 250 °C moved over a hundredfold on 17 of 75 faces. Both searches share their potentials and their rules for sites, and can miss the same path. These are calculated steps on ideal slabs, and no forecast of whether or where a film grows, even where the methods agree. A rule that we built on such steps called 22 of 50 published cases of selective deposition rightly (44%), where always saying “no selectivity” gets 25."], "members": [{"member": "amorphous SiO₂ with 4.1 OH per nm²", "r²SCAN+rVV10": -0.82, "rev-vdW-DF2": -0.75, "optB88-vdW": -1.21, "HSE06-D3(BJ)": -0.84, "ωB97M-V": -0.93}, {"member": "bare Ru(0001)", "r²SCAN+rVV10": -1.24, "rev-vdW-DF2": -0.96, "optB88-vdW": -1.46}], "agreement": {"margin": 0.1, "all methods": {"on_each_member's_sign": {"agree": 2, "disagree": 0}, "on_each_pair's_order": {"agree": 1, "disagree": 0}}, "rev-vdW-DF2 against r²SCAN+rVV10": {"on_each_member's_sign": {"agree": 2, "disagree": 0}, "on_each_pair's_order": {"agree": 1, "disagree": 0}, "mean_difference": 0.175, "mean_absolute_difference_as_percent_of_the_mean_size": 17.0, "mean_absolute_difference_in_changes_between_members_as_percent_of_their_mean_size": 50.0}, "optB88-vdW against r²SCAN+rVV10": {"on_each_member's_sign": {"agree": 2, "disagree": 0}, "on_each_pair's_order": {"agree": 1, "disagree": 0}, "mean_difference": -0.305, "mean_absolute_difference_as_percent_of_the_mean_size": 29.6, "mean_absolute_difference_in_changes_between_members_as_percent_of_their_mean_size": 40.5}}}]}